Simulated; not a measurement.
{"material": "I-42m Cu₂WS₄(001) on I4/mmm BaO₂(001)", "family": "junctions of semiconductors and insulators", "design": {"substrate": "BaO2", "film": "Cu2WS4", "fit": 1}, "method": "One abrupt interface between two stoichiometric slabs in vacuum, at 0 K, with the film strained to the substrate. Indices are on the axes of each space group's standard setting. Each crystal was relaxed beforehand in r²SCAN+rVV10 in VASP. The learned potential PET-MAD ranked its faces and endings, and with D3 chose the arrangement, and but for magnetic metals and some other magnets set the film's thinning and inner displacements and each slab's far face, which DFT holds as they are. r²SCAN+rVV10 in our DFT code (PAW, 480 eV, dipole correction) relaxed up to 6 Å on each side of the interface, and the same atoms of each slab alone, for up to three pairs of endings. The values are those of the pair with the highest work of separation less the cost of its two cuts, which is the potential's less what the bare slabs gain in DFT. Band edges are those of the unstrained bulk crystals in HSE06, plus any spin–orbit shift from r²SCAN in VASP, lined up by the atoms' potentials in each slab's middle, and followed to the interface along any field there.", "check_against_measurements": {"summary": "The valence offsets were compared with published measurements on 103 pairs, whatever face was measured, and the conduction offsets on 40, many of them derived from measured gaps. They were 0.91 and 0.93 eV off (root mean square). Half of the valence offsets were within 0.38 eV, but 19 missed by over 1 eV, and the worst by 3.9 eV. Sorted afterwards, those with a face that is said to be made neutral by a partly filled plane, or with a warning of a field, did no better than predicting no change, and those with a gap of over 6 eV were about 1.2 eV off. The work and the dipole are unchecked. About a fifth of the library was added after this comparison: most of its magnets, ordered alloys and semimetals, every crystal of over 24 atoms, and those with Pr, Nd or a noble gas.", "properties": {"valence offset": {"bar": "missed, with a mean error in a change of 0.92 eV, against a bar of 0.35 and 1.76 for predicting no change", "least_change_taken_as_resolved": "0.95 eV"}, "conduction offset": {"bar": "missed, with a mean error in a change of 0.70 eV, against a bar of 0.35 and 1.42 for predicting no change", "least_change_taken_as_resolved": "0.95 eV"}}}, "known_limit": "Our DFT code often warns that a k-mesh, which is shifted off Γ, lacks the crystal's symmetry. For 107 bulk crystals with that warning, the HSE06 gaps were within 0.1 eV of VASP's. Its effect on the slabs is untested.", "warnings": ["Nothing tests how far the two crystals would react in time, or whether this interface could be grown. Other faces, endings or oxygen contents can give very different values."], "substrate": {"formula": "BaO2", "space_group": "I4/mmm", "lattice_lengths_A": [3.79, 3.79, 6.813], "face": "(001)", "cells_in_the_ending": 1, "outer_planes_before_relaxing": "O, Ba at 0.7 Å, O at 1.5 Å", "on_the_relaxed_bare_face": "each element's outermost atom lies at a depth of 0.0 Å for O and 0.8 Å for Ba", "hse06_gap_eV": 3.86, "r2scan_rvv10_gap_without_spin_orbit_coupling_eV": 2.68, "spin_orbit_coupling_included": true, "bare_ionisation_energy_eV": 5.54, "bare_electron_affinity_eV": 1.68}, "film": {"formula": "Cu2WS4", "space_group": "I-42m", "lattice_lengths_A": [5.397, 5.397, 10.104], "face": "(001)", "cells_in_the_ending": 1, "outer_planes_before_relaxing": "S₂, Cu₂W at 1.3 Å, S₂ at 2.6 Å", "on_the_relaxed_bare_face": "each element's outermost atom lies at a depth of 0.0 Å for S, 1.3 Å for W and 1.3 Å for Cu", "note": "The lattice lengths are the unstrained crystal's, and the bare levels the strained film's.", "hse06_gap_eV": 2.3, "r2scan_rvv10_gap_without_spin_orbit_coupling_eV": 1.61, "spin_orbit_coupling_included": true, "bare_ionisation_energy_eV": 6.33, "bare_electron_affinity_eV": 4.03}, "fit": "1 cell of Cu₂WS₄(001) on 2 of BaO₂(001), with [100] along [110], in 28.7 Å² and 64 atoms; the film is strained by −0.7% and −0.7% in the plane and +1.2% along its normal", "values": {"valence_offset_eV": -0.91, "conduction_offset_eV": -2.46, "work_of_separation_J_per_m2": 0.35, "shortest_distance_across_A": 3.38, "interface_dipole_eV": -0.12, "alignment": "staggered (type II), with the lower conduction edge in Cu₂WS₄ and the higher valence edge in BaO₂"}, "standard_errors": {}, "definitions": {"valence_offset_eV": "The film's valence edge less the substrate's.", "conduction_offset_eV": "The film's conduction edge less the substrate's.", "work_of_separation_J_per_m2": "The energy to part the interface into two relaxed slabs, with the film still strained.", "shortest_distance_across_A": "The shortest distance between an atom of the substrate and one of the film.", "interface_dipole_eV": "How far joining raises the film's levels against the substrate's, from where a common vacuum level puts them."}, "search": ["the learned potential PET-MAD, with D3's dispersion, relaxed 32 placings, and has a work of separation of 0.46 J/m² for this one", "BaO₂ ends, before relaxing and in one cell of its face, in O, Ba at 0.7 Å, O at 1.5 Å", "Cu₂WS₄ ends, before relaxing and in one cell of its face, in S₂, Cu₂W at 1.3 Å, S₂ at 2.6 Å"], "other_endings": [], "bonding": "shortest distance across 3.38 Å (S–Ba, the film's atom first); contacts within 1.17 times their covalent radii and 0.7 Å of both atoms' shortest: S–Ba 7.0 per nm² at 3.38 Å", "structure": {"cell_A": [[3.79, 3.79, 0.0], [-3.79, 3.79, 0.0], [0.0, 0.0, 53.76]], "symbols": "O Ba O O Ba O O Ba O O Ba O O Ba O O Ba O O Ba O O Ba O O Ba O O Ba O O Ba O O Ba O S S Cu Cu W S S S S Cu Cu W S S S S Cu Cu W S S S S Cu Cu W S S", "substrate_atoms": 36, "positions_from_the_learned_potential_A": [[-0.0, 7.57, 7.3], [-1.9, 5.67, 8.06], [-0.01, 7.57, 8.8], [1.89, 1.9, 10.7], [-0.0, 7.57, 11.44], [1.9, 1.9, 12.18], [3.79, 3.79, 14.1], [1.9, 1.9, 14.84], [0.0, 0.0, 15.59], [1.9, 1.9, 17.5], [0.0, 0.0, 18.25], [1.9, 1.9, 18.99], [3.79, 3.79, 20.91], [-1.9, 5.68, 21.68], [3.79, 3.79, 22.39], [1.89, 1.9, 24.28], [-0.0, 7.57, 25.07], [1.89, 1.9, 25.76], [-0.0, 3.78, 7.3], [1.89, 5.67, 8.06], [-0.01, 3.78, 8.8], [1.89, 5.69, 10.7], [-0.0, 3.78, 11.44], [-1.9, 1.9, 12.18], [-0.0, 3.79, 14.1], [-1.9, 1.9, 14.84], [0.0, 3.79, 15.59], [1.9, 5.69, 17.5], [0.0, 3.79, 18.25], [-1.9, 1.9, 18.99], [-0.0, 3.79, 20.91], [1.89, 5.68, 21.68], [-0.0, 3.79, 22.39], [-1.89, 1.9, 24.28], [-0.0, 3.79, 25.07], [-1.89, 1.9, 25.76], [1.8, 1.88, 46.46], [-1.83, 1.88, 46.45], [-1.91, 3.78, 45.14], [1.88, 3.77, 45.14], [-0.02, 1.88, 45.16], [-0.02, 3.7, 43.85], [-0.01, 0.07, 43.85], [1.8, 5.67, 41.29], [-1.83, 5.68, 41.29], [1.88, 3.78, 39.99], [-1.91, 3.78, 39.99], [-0.01, 5.68, 39.99], [-0.01, 7.49, 38.69], [-0.01, 3.86, 38.69], [1.8, 1.88, 36.18], [-1.83, 1.89, 36.18], [-1.91, 3.78, 34.88], [1.88, 3.78, 34.88], [-0.01, 1.89, 34.88], [-0.01, 3.7, 33.58], [-0.01, 0.07, 33.58], [1.79, 5.68, 31.04], [-1.8, 5.68, 31.03], [1.89, 3.79, 29.74], [-1.9, 3.78, 29.74], [-0.01, 5.68, 29.72], [-0.01, 7.53, 28.44], [-0.01, 3.84, 28.44]], "relaxed_positions_A": [[-0.0, 7.57, 7.3], [-1.9, 5.67, 8.06], [-0.01, 7.57, 8.8], [1.89, 1.9, 10.7], [-0.0, 7.57, 11.44], [1.9, 1.9, 12.18], [3.79, 3.79, 14.1], [1.9, 1.9, 14.84], [0.0, 0.0, 15.59], [1.9, 1.9, 17.5], [0.0, 0.0, 18.25], [1.9, 1.9, 18.99], [3.79, 3.79, 20.91], [-1.9, 5.69, 21.66], [3.79, 3.79, 22.39], [1.89, 1.9, 24.32], [-0.0, 7.58, 25.04], [1.89, 1.9, 25.81], [-0.0, 3.78, 7.3], [1.89, 5.67, 8.06], [-0.01, 3.78, 8.8], [1.89, 5.69, 10.7], [-0.0, 3.78, 11.44], [-1.9, 1.9, 12.18], [0.0, 3.79, 14.1], [-1.9, 1.9, 14.84], [0.0, 3.79, 15.59], [1.9, 5.69, 17.5], [0.0, 3.79, 18.25], [-1.9, 1.9, 18.99], [0.0, 3.79, 20.91], [1.9, 5.69, 21.66], [-0.0, 3.79, 22.39], [-1.89, 1.9, 24.32], [-0.0, 3.79, 25.04], [-1.89, 1.9, 25.81], [1.8, 1.88, 46.37], [-1.83, 1.88, 46.36], [-1.9, 3.78, 45.06], [1.89, 3.78, 45.05], [-0.01, 1.89, 45.07], [-0.01, 3.7, 43.76], [-0.01, 0.07, 43.76], [1.8, 5.68, 41.2], [-1.82, 5.68, 41.2], [1.89, 3.79, 39.9], [-1.9, 3.78, 39.9], [-0.01, 5.68, 39.9], [-0.0, 7.5, 38.61], [-0.01, 3.87, 38.6], [1.8, 1.89, 36.09], [-1.82, 1.89, 36.09], [-1.9, 3.79, 34.79], [1.89, 3.78, 34.79], [-0.01, 1.89, 34.79], [-0.0, 3.71, 33.5], [-0.01, 0.08, 33.49], [1.8, 5.68, 31.0], [-1.81, 5.68, 31.0], [1.89, 3.79, 29.71], [-1.9, 3.79, 29.71], [-0.01, 5.68, 29.68], [-0.01, 7.52, 28.41], [-0.01, 3.84, 28.41]], "largest_force_eV_per_A": 0.074}, "run_times": ["structure search with the learned potential PET-MAD and D3 (64 atoms): 129 s on 16 vCPUs (Intel Xeon).", "r²SCAN+rVV10 potentials and edges of a bulk crystal in our DFT code, 2 runs (3 to 7 atoms): 4 to 9 s each on 16 vCPUs (AMD EPYC, Intel Xeon).", "HSE06 band edges of a bulk crystal in our DFT code, 2 runs (3 to 7 atoms): 8 to 12 s each on 16 vCPUs (AMD EPYC).", "r²SCAN+rVV10 relaxation of a slab in our DFT code, 3 runs (28 to 64 atoms): 42 to 203 s each on 16 vCPUs (AMD EPYC, Intel Xeon).", "r²SCAN+rVV10 single point of a slab in our DFT code, 3 runs (28 to 64 atoms): 11 to 42 s each on 16 vCPUs (AMD EPYC, Intel Xeon)."]}